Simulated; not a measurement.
{"series": "Adsorption of N2 on α-Al₂O₃(0001)", "what_changes": "how the surface is ended", "about": "These values are gathered from the members' own records, and the series may have further members that aren't given here. A pair of members is compared in the methods that have both. The methods disagree on it if two put it in opposite orders, each by more than any stated margin, and it's otherwise too close to tell if one is within that margin. Signs are counted likewise. A percentage is null where the mean size is within the margin. Agreement between methods doesn't show that they're right.", "quantities": [{"quantity": "adsorption energy, in eV", "methods_and_checks": ["Plane-wave PAW DFT, with one adsorbate in a periodic slab's cell. A learned potential proposed the poses, r²SCAN+rVV10 relaxed the best, and the other functionals took its lowest structure, which they relaxed again on metals and left as it was elsewhere, so another form may be lower in them. Each value is for the lowest structure found in which the adsorbate stays whole, counted from the clean slab and the free adsorbate, and is negative for binding. A member that reacted in every start, or in effect in its lowest structure, is missing. Reactions weren't searched for and no barrier was calculated, so a member with no remark on a lower product may be only metastable too. Members can also differ in their cell, as each one's coverage shows, and unlike surfaces in their slab's thickness and in how fully they're ended."], "members": [{"member": "bare α-Al₂O₃(0001)", "note": "0.7 per nm²; N bonded to the surface's Al at 2.12 Å", "r²SCAN+rVV10": -0.49, "rev-vdW-DF2": -0.42, "RPBE-D3": -0.36, "HSE06-D3": -0.47, "ωB97M-V": -0.43}, {"member": "fluorinated α-Al₂O₃(0001), with 15.3 bridging F per nm²", "note": "0.7 per nm²; no bond to the surface; its class is unchecked against measurements", "r²SCAN+rVV10": -0.1, "rev-vdW-DF2": -0.09, "RPBE-D3": -0.11, "HSE06-D3": -0.13, "ωB97M-V": -0.11}, {"member": "hydroxylated α-Al₂O₃(0001), with 15.3 bridging OH per nm²", "note": "0.7 per nm²; no bond to the surface; its class is unchecked against measurements", "r²SCAN+rVV10": -0.15, "rev-vdW-DF2": -0.13, "RPBE-D3": -0.17, "HSE06-D3": -0.16, "ωB97M-V": -0.15}], "agreement": {"margin": 0.05, "all methods": {"on_each_member's_sign": {"agree": 3, "disagree": 0}, "on_each_pair's_order": {"agree": 2, "disagree": 0, "too_close_to_tell": 1}}, "rev-vdW-DF2 against r²SCAN+rVV10": {"on_each_member's_sign": {"agree": 3, "disagree": 0}, "on_each_pair's_order": {"agree": 2, "disagree": 0, "too_close_to_tell": 1}, "mean_difference": 0.0333, "mean_absolute_difference_as_percent_of_the_mean_size": 13.5, "mean_absolute_difference_in_changes_between_members_as_percent_of_their_mean_size": 15.4}, "RPBE-D3 against r²SCAN+rVV10": {"on_each_member's_sign": {"agree": 3, "disagree": 0}, "on_each_pair's_order": {"agree": 2, "disagree": 0, "too_close_to_tell": 1}, "mean_difference": 0.0333, "mean_absolute_difference_as_percent_of_the_mean_size": 21.6, "mean_absolute_difference_in_changes_between_members_as_percent_of_their_mean_size": 38.5}, "HSE06-D3 against r²SCAN+rVV10": {"on_each_member's_sign": {"agree": 3, "disagree": 0}, "on_each_pair's_order": {"agree": 2, "disagree": 0, "too_close_to_tell": 1}, "mean_difference": -0.00667, "mean_absolute_difference_as_percent_of_the_mean_size": 8.1, "mean_absolute_difference_in_changes_between_members_as_percent_of_their_mean_size": 12.8}, "ωB97M-V against r²SCAN+rVV10": {"on_each_member's_sign": {"agree": 3, "disagree": 0}, "on_each_pair's_order": {"agree": 2, "disagree": 0, "too_close_to_tell": 1}, "mean_difference": 0.0167, "mean_absolute_difference_as_percent_of_the_mean_size": 9.5, "mean_absolute_difference_in_changes_between_members_as_percent_of_their_mean_size": 17.9}}}]}